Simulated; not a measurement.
{"material": "F-43m CdTe(111)B on R3m MoS₂(0001)", "family": "junctions of semiconductors and insulators", "design": {"substrate": "MoS2 R3m", "film": "CdTe", "fit": 1}, "method": "One abrupt interface between two stoichiometric slabs in vacuum, at 0 K, with the film strained to the substrate. Indices are on the axes of each space group's standard setting. Each crystal was relaxed beforehand in r²SCAN+rVV10 in VASP. The learned potential PET-MAD ranked its faces and endings, and with D3 chose the arrangement, and but for magnetic metals and some other magnets set the film's thinning and inner displacements and each slab's far face, which DFT holds as they are. r²SCAN+rVV10 in our DFT code (PAW, 480 eV, dipole correction) relaxed up to 6 Å on each side of the interface, and the same atoms of each slab alone, for up to three pairs of endings. The values are those of the pair with the highest work of separation less the cost of its two cuts, which is the potential's less what the bare slabs gain in DFT. Band edges are those of the unstrained bulk crystals in HSE06, plus any spin–orbit shift from r²SCAN in VASP, lined up by the atoms' potentials in each slab's middle, and followed to the interface along any field there.", "check_against_measurements": {"summary": "The valence offsets were compared with published measurements on 103 pairs, whatever face was measured, and the conduction offsets on 40, many of them derived from measured gaps. They were 0.91 and 0.93 eV off (root mean square). Half of the valence offsets were within 0.38 eV, but 19 missed by over 1 eV, and the worst by 3.9 eV. Sorted afterwards, those with a face that is said to be made neutral by a partly filled plane, or with a warning of a field, did no better than predicting no change, and those with a gap of over 6 eV were about 1.2 eV off. The work and the dipole are unchecked. About a fifth of the library was added after this comparison: most of its magnets, ordered alloys and semimetals, every crystal of over 24 atoms, and those with Pr, Nd or a noble gas.", "properties": {"valence offset": {"bar": "missed, with a mean error in a change of 0.92 eV, against a bar of 0.35 and 1.76 for predicting no change", "least_change_taken_as_resolved": "0.95 eV"}, "conduction offset": {"bar": "missed, with a mean error in a change of 0.70 eV, against a bar of 0.35 and 1.42 for predicting no change", "least_change_taken_as_resolved": "0.95 eV"}}}, "known_limit": "Our DFT code often warns that a k-mesh, which is shifted off Γ, lacks the crystal's symmetry. For 107 bulk crystals with that warning, the HSE06 gaps were within 0.1 eV of VASP's. Its effect on the slabs is untested.", "warnings": ["Nothing tests how far the two crystals would react in time, or whether this interface could be grown. Other faces, endings or oxygen contents can give very different values."], "caution": "Some of these results are doubtful; see the notes after them.", "substrate": {"formula": "MoS2", "space_group": "R3m", "lattice_lengths_A": [3.178, 3.178, 18.608], "face": "(0001)", "cells_in_the_ending": 1, "outer_planes_before_relaxing": "S, Mo at 1.6 Å", "on_the_relaxed_bare_face": "each element's outermost atom lies at a depth of 0.0 Å for S and 1.6 Å for Mo", "hse06_gap_eV": 1.41, "r2scan_rvv10_gap_without_spin_orbit_coupling_eV": 1.02, "spin_orbit_coupling_included": true, "bare_ionisation_energy_eV": 5.74, "bare_electron_affinity_eV": 4.33}, "film": {"formula": "CdTe", "space_group": "F-43m", "lattice_lengths_A": [6.527, 6.527, 6.527], "face": "(111)B", "cells_in_the_ending": 4, "outer_planes_before_relaxing": "Cd, Te₄ at 2.8 Å", "on_the_relaxed_bare_face": "each element's outermost atom lies at a depth of 0.0 Å for Cd and 0.7 Å for Te", "note": "The lattice lengths are the unstrained crystal's, and the bare levels the strained film's.", "hse06_gap_eV": 1.29, "r2scan_rvv10_gap_without_spin_orbit_coupling_eV": 1.17, "spin_orbit_coupling_included": true, "bare_ionisation_energy_eV": 5.34, "bare_electron_affinity_eV": 4.05}, "fit": "4 cells of CdTe(111)B on 9 of MoS₂(0001), with [1-10] along [1-210], in 78.7 Å² and 156 atoms; the film is strained by +3.3% and +3.3% in the plane and −2.5% along its normal", "values": {"valence_offset_eV": 0.62, "conduction_offset_eV": 0.5, "work_of_separation_J_per_m2": 0.33, "shortest_distance_across_A": 2.99, "interface_dipole_eV": 0.22, "alignment": "staggered (type II), with the lower conduction edge in MoS₂ and the higher valence edge in CdTe"}, "standard_errors": {}, "definitions": {"valence_offset_eV": "The film's valence edge less the substrate's.", "conduction_offset_eV": "The film's conduction edge less the substrate's.", "work_of_separation_J_per_m2": "The energy to part the interface into two relaxed slabs, with the film still strained.", "shortest_distance_across_A": "The shortest distance between an atom of the substrate and one of the film.", "interface_dipole_eV": "How far joining raises the film's levels against the substrate's, from where a common vacuum level puts them."}, "search": ["the learned potential PET-MAD, with D3's dispersion, relaxed 32 placings of 2 pairs of endings, and has a work of separation of 0.34 J/m² for this one", "MoS₂ ends, before relaxing and in one cell of its face, in S, Mo at 1.6 Å", "CdTe(111)B is made neutral by a partly filled outer plane, and ends, before relaxing and in 4 cells of its face, in Cd, Te₄ at 2.8 Å"], "other_endings": ["in the same DFT with CdTe ending in Te₃, Cd₄ at 0.9 Å, which ranks 0.11 J/m² behind: valence offset −0.31 eV, conduction offset −0.43 eV, dipole −0.13 eV and work of separation 0.20 J/m², with a bare ionisation energy of 5.91 eV for CdTe and Te–S nearest across (its joined cell's furthest atom, of Cd, moved 0.66 Å)"], "bonding": "shortest distance across 2.99 Å (Cd–S, the film's atom first); contacts within 1.17 times their covalent radii and 0.7 Å of both atoms' shortest: none", "structure": {"cell_A": [[9.533, 0.0, 0.0], [-4.766, 8.256, 0.0], [0.0, 0.0, 57.6]], "symbols": "S Mo S S Mo S S Mo S S Mo S S Mo S S Mo S S Mo S S Mo S S Mo S S Mo S S Mo S S Mo S S Mo S S Mo S S Mo S S Mo S S Mo S S Mo S S Mo S S Mo S S Mo S S Mo S S Mo S S Mo S S Mo S S Mo S S Mo S S Mo S S Mo S S Mo S S Mo S S Mo S S Mo S S Mo S S Mo S S Mo S Cd Cd Cd Te Te Te Te Cd Cd Cd Cd Te Te Te Te Cd Cd Cd Cd Te Te Te Te Cd Cd Cd Cd Te Te Te Te Cd Cd Cd Cd Te Te Te Te Cd Cd Cd Cd Te Te Te Te Cd", "substrate_atoms": 108, "positions_from_the_learned_potential_A": [[1.59, 0.93, 7.02], [1.59, 2.76, 8.57], [1.59, 0.93, 10.12], [-0.0, 0.0, 13.16], [-0.0, 1.83, 14.71], [0.0, 0.0, 16.27], [-0.0, 1.83, 19.36], [1.59, 0.92, 20.92], [0.0, 1.83, 22.47], [1.59, 0.9, 25.5], [1.59, 2.74, 27.03], [1.59, 0.92, 28.61], [-0.0, 3.68, 7.02], [-0.0, 5.51, 8.57], [-0.0, 3.68, 10.12], [-1.59, 2.75, 13.16], [-1.59, 4.59, 14.71], [-1.59, 2.75, 16.27], [-1.59, 4.59, 19.36], [-0.0, 3.67, 20.92], [-1.59, 4.59, 22.47], [0.0, 3.66, 25.48], [0.0, 5.49, 27.03], [0.02, 3.67, 28.59], [-1.59, 6.43, 7.02], [3.18, 0.01, 8.57], [-1.59, 6.43, 10.12], [-3.18, 5.5, 13.16], [-3.18, 7.34, 14.71], [-3.18, 5.5, 16.27], [-3.18, 7.34, 19.36], [-1.59, 6.42, 20.92], [-3.18, 7.34, 22.47], [-1.6, 6.42, 25.5], [-1.59, 8.24, 27.06], [-1.58, 6.41, 28.61], [4.76, 0.93, 7.02], [4.76, 2.76, 8.57], [4.76, 0.93, 10.12], [3.18, 0.0, 13.16], [3.18, 1.83, 14.71], [3.18, 0.0, 16.27], [3.18, 1.83, 19.36], [4.77, 0.92, 20.92], [3.18, 1.83, 22.47], [4.76, 0.9, 25.5], [4.76, 2.75, 27.05], [4.77, 0.92, 28.61], [3.18, 3.68, 7.02], [3.18, 5.51, 8.57], [3.18, 3.68, 10.12], [1.59, 2.75, 13.16], [1.59, 4.59, 14.71], [1.59, 2.75, 16.27], [1.59, 4.59, 19.36], [3.18, 3.67, 20.92], [1.59, 4.59, 22.47], [3.18, 3.66, 25.48], [3.18, 5.49, 27.03], [3.16, 3.67, 28.59], [1.59, 6.43, 7.02], [6.35, 0.01, 8.57], [1.59, 6.43, 10.12], [-0.0, 5.5, 13.16], [-0.0, 7.34, 14.71], [0.0, 5.5, 16.27], [-0.0, 7.34, 19.36], [1.59, 6.42, 20.92], [0.0, 7.34, 22.47], [1.59, 6.42, 25.48], [1.59, 8.24, 27.05], [1.59, 6.4, 28.59], [7.94, 0.93, 7.02], [-1.59, 2.76, 8.57], [7.94, 0.93, 10.12], [6.36, 0.0, 13.16], [6.36, 1.83, 14.71], [6.36, 0.0, 16.27], [6.36, 1.83, 19.36], [7.94, 0.92, 20.92], [6.36, 1.83, 22.47], [7.95, 0.9, 25.5], [-1.58, 2.75, 27.05], [7.94, 0.91, 28.61], [6.35, 3.68, 7.02], [-3.18, 5.51, 8.57], [6.35, 3.68, 10.12], [4.77, 2.75, 13.16], [4.77, 4.59, 14.71], [4.77, 2.75, 16.27], [4.77, 4.59, 19.36], [6.36, 3.67, 20.92], [4.77, 4.59, 22.47], [6.36, 3.67, 25.5], [-3.18, 5.5, 27.06], [6.36, 3.65, 28.6], [4.76, 6.43, 7.02], [-0.0, 0.01, 8.57], [4.76, 6.43, 10.12], [3.18, 5.5, 13.16], [3.18, 7.34, 14.71], [3.18, 5.5, 16.27], [3.18, 7.34, 19.36], [4.77, 6.42, 20.92], [3.18, 7.34, 22.47], [4.78, 6.42, 25.5], [-4.76, 8.24, 27.06], [4.76, 6.41, 28.61], [-1.0, 3.34, 50.58], [4.12, 3.35, 50.58], [-3.21, 7.16, 50.58], [1.56, 1.87, 50.55], [6.32, 1.66, 50.58], [-0.64, 6.1, 50.58], [3.76, 6.1, 50.58], [1.57, 1.86, 47.69], [6.33, 1.85, 47.75], [-0.81, 6.0, 47.74], [3.94, 6.0, 47.74], [3.95, 0.49, 46.88], [8.71, 0.49, 46.88], [1.56, 4.62, 46.88], [6.33, 4.62, 46.88], [3.95, 0.49, 44.04], [8.71, 0.49, 44.04], [1.56, 4.62, 44.04], [6.33, 4.62, 44.04], [1.56, 7.37, 43.21], [-3.2, 7.37, 43.21], [3.95, 3.24, 43.21], [-0.82, 3.24, 43.21], [1.56, 7.37, 40.37], [-3.2, 7.37, 40.37], [3.95, 3.24, 40.37], [-0.82, 3.24, 40.37], [3.95, 5.99, 39.53], [-0.82, 5.99, 39.53], [6.33, 1.86, 39.53], [1.56, 1.86, 39.53], [3.95, 5.99, 36.69], [-0.82, 5.99, 36.69], [6.33, 1.86, 36.69], [1.56, 1.86, 36.69], [6.33, 4.62, 35.95], [1.56, 4.62, 35.73], [8.72, 0.48, 35.94], [3.94, 0.48, 35.95], [6.34, 4.78, 33.12], [1.56, 4.62, 32.82], [8.87, 0.4, 33.12], [3.81, 0.4, 33.12], [-0.93, 3.17, 32.23], [4.06, 3.17, 32.24], [-3.2, 7.37, 32.02], [1.57, 7.5, 32.22], [6.33, 1.87, 30.95]], "relaxed_positions_A": [[1.59, 0.93, 7.02], [1.59, 2.76, 8.57], [1.59, 0.93, 10.12], [0.0, 0.0, 13.16], [0.0, 1.83, 14.71], [0.0, 0.0, 16.27], [0.0, 1.83, 19.36], [1.59, 0.92, 20.92], [0.0, 1.83, 22.47], [1.59, 0.9, 25.52], [1.59, 2.74, 27.05], [1.59, 0.92, 28.63], [-0.0, 3.68, 7.02], [-0.0, 5.51, 8.57], [-0.0, 3.68, 10.12], [-1.59, 2.75, 13.16], [-1.59, 4.59, 14.71], [-1.59, 2.75, 16.27], [-1.59, 4.59, 19.36], [0.0, 3.67, 20.92], [-1.59, 4.59, 22.47], [-0.0, 3.66, 25.5], [-0.0, 5.5, 27.05], [0.01, 3.67, 28.61], [-1.59, 6.43, 7.02], [3.18, 0.01, 8.57], [-1.59, 6.43, 10.12], [-3.18, 5.5, 13.16], [-3.18, 7.34, 14.71], [-3.18, 5.5, 16.27], [-3.18, 7.34, 19.36], [-1.59, 6.42, 20.92], [-3.18, 7.34, 22.47], [-1.6, 6.42, 25.52], [-1.59, 8.24, 27.08], [-1.58, 6.41, 28.63], [4.76, 0.93, 7.02], [4.76, 2.76, 8.57], [4.76, 0.93, 10.12], [3.18, 0.0, 13.16], [3.18, 1.83, 14.71], [3.18, 0.0, 16.27], [3.18, 1.83, 19.36], [4.77, 0.92, 20.92], [3.18, 1.83, 22.47], [4.76, 0.91, 25.53], [4.76, 2.75, 27.07], [4.77, 0.91, 28.63], [3.18, 3.68, 7.02], [3.18, 5.51, 8.57], [3.18, 3.68, 10.12], [1.59, 2.75, 13.16], [1.59, 4.59, 14.71], [1.59, 2.75, 16.27], [1.59, 4.59, 19.36], [3.18, 3.67, 20.92], [1.59, 4.59, 22.47], [3.18, 3.66, 25.5], [3.18, 5.5, 27.05], [3.17, 3.67, 28.61], [1.59, 6.43, 7.02], [6.35, 0.01, 8.57], [1.59, 6.43, 10.12], [0.0, 5.5, 13.16], [0.0, 7.34, 14.71], [0.0, 5.5, 16.27], [0.0, 7.34, 19.36], [1.59, 6.42, 20.92], [0.0, 7.34, 22.47], [1.59, 6.42, 25.5], [1.59, 8.24, 27.07], [1.59, 6.4, 28.61], [7.94, 0.93, 7.02], [-1.59, 2.76, 8.57], [7.94, 0.93, 10.12], [6.36, 0.0, 13.16], [6.36, 1.83, 14.71], [6.36, 0.0, 16.27], [6.36, 1.83, 19.36], [7.94, 0.92, 20.92], [6.36, 1.83, 22.47], [7.95, 0.91, 25.53], [-1.58, 2.75, 27.07], [7.94, 0.91, 28.63], [6.35, 3.68, 7.02], [-3.18, 5.51, 8.57], [6.35, 3.68, 10.12], [4.77, 2.75, 13.16], [4.77, 4.59, 14.71], [4.77, 2.75, 16.27], [4.77, 4.59, 19.36], [6.36, 3.67, 20.92], [4.77, 4.59, 22.47], [6.36, 3.67, 25.53], [-3.18, 5.5, 27.08], [6.36, 3.66, 28.63], [4.76, 6.43, 7.02], [-0.0, 0.01, 8.57], [4.76, 6.43, 10.12], [3.18, 5.5, 13.16], [3.18, 7.34, 14.71], [3.18, 5.5, 16.27], [3.18, 7.34, 19.36], [4.77, 6.42, 20.92], [3.18, 7.34, 22.47], [4.78, 6.42, 25.52], [-4.76, 8.24, 27.08], [4.76, 6.41, 28.63], [-1.01, 3.35, 50.58], [4.11, 3.35, 50.59], [-3.22, 7.16, 50.58], [1.55, 1.87, 50.55], [6.32, 1.66, 50.59], [-0.65, 6.1, 50.58], [3.75, 6.1, 50.58], [1.56, 1.87, 47.69], [6.33, 1.85, 47.75], [-0.81, 6.0, 47.75], [3.93, 6.0, 47.75], [3.94, 0.49, 46.88], [8.71, 0.49, 46.88], [1.56, 4.62, 46.88], [6.33, 4.62, 46.88], [3.94, 0.49, 44.05], [8.71, 0.49, 44.05], [1.56, 4.62, 44.05], [6.33, 4.62, 44.05], [1.56, 7.37, 43.21], [-3.21, 7.37, 43.21], [3.94, 3.24, 43.21], [-0.82, 3.24, 43.21], [1.56, 7.37, 40.37], [-3.21, 7.37, 40.37], [3.94, 3.24, 40.37], [-0.82, 3.24, 40.37], [3.94, 5.99, 39.53], [-0.82, 5.99, 39.53], [6.33, 1.87, 39.53], [1.56, 1.87, 39.53], [3.94, 5.99, 36.7], [-0.82, 5.99, 36.7], [6.33, 1.86, 36.7], [1.56, 1.86, 36.7], [6.32, 4.62, 35.94], [1.56, 4.62, 35.71], [8.71, 0.49, 35.94], [3.94, 0.49, 35.94], [6.34, 4.8, 33.14], [1.58, 4.61, 32.82], [8.87, 0.39, 33.14], [3.79, 0.39, 33.14], [-0.93, 3.17, 32.22], [4.07, 3.17, 32.21], [-3.2, 7.37, 31.98], [1.56, 7.49, 32.21], [6.34, 1.86, 31.02]], "largest_force_eV_per_A": 0.048}, "notes_on_the_results": {"warnings": ["CdTe's bare levels, and so the dipole, are those of its partly filled plane, and may be far from a real surface's. So may the line-up, where the crystals hardly bond.", "The joined cell has rearranged, moving an atom of Cd in CdTe by 3.2 Å, and another search could end elsewhere.", "Alone, the slab of CdTe has rearranged, moving an atom of Cd by 3.3 Å, much as in the joined cell. Its bare levels are that slab's, and the work is measured against it."]}, "run_times": ["structure search with the learned potential PET-MAD and D3 (156 atoms): 209 s on 16 vCPUs (AMD EPYC).", "r²SCAN+rVV10 potentials and edges of a bulk crystal in our DFT code, 2 runs (2 to 3 atoms): 4 to 9 s each on 16 vCPUs (AMD EPYC).", "HSE06 band edges of a bulk crystal in our DFT code, 2 runs (2 to 3 atoms): 9 to 17 s each on 16 vCPUs (AMD EPYC).", "r²SCAN+rVV10 relaxation of a slab in our DFT code, 5 runs (48 to 156 atoms): 48 to 281 s each on 16 vCPUs (AMD EPYC, Intel Xeon).", "r²SCAN+rVV10 single point of a slab in our DFT code, 2 runs (156 atoms): 223 to 259 s each on 60 vCPUs (AMD EPYC).", "r²SCAN+rVV10 single point of a slab in our DFT code, 3 runs (48 to 108 atoms): 104 to 134 s each on 16 vCPUs (AMD EPYC, Intel Xeon)."]}